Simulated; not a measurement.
{"formula": "MgSb2F12", "space_group": "C2", "property": "effective masses", "method": {"name": "r²SCAN+rVV10 without spin–orbit coupling or phonons, as the bare bands' conductivity masses, averaged over each edge's carriers at 300 K", "program": "The DFT code and BoltzTraP2 26.3.1", "known_error": "We have no test on bands as narrow as its holes', whose masses depend strongly on the functional, and whose real carriers often hop as small polarons, while in our tests the electrons' masses of 12 semiconductors were 8% off HSE06's."}, "notes": ["The layers lie in the ab plane.", "A carrier's mass is the harmonic mean over directions.", "The distance to the next band is the least at one k-point, among the states within 0.1 eV of the edge.", "Values are capped at 50 mₑ. A heavier mass is only rough, and the interpolation's noise can make it far too light.", "Coordinates of k are in the reciprocal axes of the conventional cell.", "The remaining notes are on the crystal's structure and ground state.", "The gap of a halide in r²SCAN+rVV10 is typically 25 to 35% too narrow, by our tests."], "caution": "Some of these results are doubtful; see the notes after them.", "structure": {"cell": {"a": 4.894, "b": 8.456, "c": 9.285, "beta": 100.61}, "sites": [["Mg", "2a", 0, 0, 0], ["Sb", "4c", 0.0932, 0.6668, 0.2653], ["F", "4c", 0.0931, 0.8254, 0.8723], ["F", "4c", 0.1255, 0.5188, 0.872], ["F", "4c", 0.1487, 0.1558, 0.8724], ["F", "4c", 0.1986, 0.6712, 0.6326], ["F", "4c", 0.202, 0.3289, 0.6339], ["F", "4c", 0.2149, 0.0009, 0.6329]], "relaxed_in": "r²SCAN+rVV10", "starting_structure": "a guess, made by putting other elements into another crystal's structure, and relaxing or resizing it with learned potentials"}, "values": {"electron_mass_mₑ": 0.77, "electron_masses_by_direction_mₑ": {"at 21° from [101]": 0.76, "across that direction": 0.78}, "electron_mass_within_layers_mₑ": 0.78, "electron_density_of_states_mass_mₑ": 0.76, "effective_density_of_conduction_states_at_300_K_per_cm3": 1.7e+19, "conduction_bottom_at": "Γ", "distance_to_the_next_conduction_band_eV": 0.89, "hole_mass_mₑ": 13, "hole_masses_by_direction_mₑ": {"along b": 8.1, "along a": 10, "normal to the ab plane": "over 50"}, "hole_mass_within_layers_mₑ": 9.1, "hole_density_of_states_mass_mₑ": 17, "effective_density_of_valence_states_at_300_K_per_cm3": 1.8e+21, "valence_top_at": "near k = (0.29, 1, −0.23)", "distance_to_the_next_valence_band_eV": 0.0}, "ground_state": {"method": "r²SCAN+rVV10", "program": "dft", "energy_above_hull_meV_per_atom": 9, "magnetic_order": "none"}, "notes_on_the_results": {"notes": ["Holes, whose edge lies at a point near k = (0.29, 1, −0.23): 8.06 mₑ along b, 10.5 along a and 330 normal to the ab plane, with a harmonic mean of 13.5. Within the layers the mass runs from 8.06 mₑ along b to 10.5 along a, with a harmonic mean of 9.11. Their density-of-states mass, with all bands and valleys, is 17.0 mₑ. At the edge's own wavevector, the next band lies 0.09 eV lower. Among the states within 0.1 eV of the edge, that vertical distance falls to zero.", "HSE06 puts the valence top at Γ, so the holes' masses may differ from these.", "The remaining notes are on the crystal's structure and ground state.", "The crystal's relaxation began in space group P1 with 15 atoms in the primitive cell, and ended within 0.03 Å of the higher symmetry of space group C2.", "The crystal lies 9 meV per atom above another structure of this formula, one built by analogy with a form of MnSb₂F₁₂, in space group P-1."]}, "run_times": {"this_property": ["r²SCAN+rVV10 single point with band energies, 5 runs (15 atoms, 60 k-points): from 14 s (bands at 163 k-points) to 33 s (bands at 265 k-points) on 16 vCPUs, summing to 1.9 min.", "r²SCAN+rVV10 single point with band energies (15 atoms, 60 k-points, bands at 1 k-point): 15 s on 4 vCPUs (AMD EPYC).", "BoltzTraP2, band interpolation and Boltzmann transport (15 atoms, 8 bands, 690 irreducible k-points): 12 s on 4 vCPUs (AMD EPYC).", "Together these used 31 vCPU-minutes."]}}